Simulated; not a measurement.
{"material": "P6₃mc CdSe(10-10) on Pnma SrV₂O₆(100)", "family": "junctions of semiconductors and insulators", "design": {"substrate": "SrV2O6", "film": "CdSe", "fit": 1}, "method": "One abrupt interface between two stoichiometric slabs in vacuum, at 0 K, with the film strained to the substrate. Indices are on the axes of each space group's standard setting. Each crystal was relaxed beforehand in r²SCAN+rVV10 in VASP. The learned potential PET-MAD ranked its faces and endings, and with D3 chose the arrangement, and but for magnetic metals and some other magnets set the film's thinning and inner displacements and each slab's far face, which DFT holds as they are. r²SCAN+rVV10 in our DFT code (PAW, 480 eV, dipole correction) relaxed up to 6 Å on each side of the interface, and the same atoms of each slab alone, for up to three pairs of endings. The values are those of the pair with the highest work of separation less the cost of its two cuts, which is the potential's less what the bare slabs gain in DFT. Band edges are those of the unstrained bulk crystals in HSE06, plus any spin–orbit shift from r²SCAN in VASP, lined up by the atoms' potentials in each slab's middle, and followed to the interface along any field there.", "check_against_measurements": {"summary": "The valence offsets were compared with published measurements on 103 pairs, whatever face was measured, and the conduction offsets on 40, many of them derived from measured gaps. They were 0.91 and 0.93 eV off (root mean square). Half of the valence offsets were within 0.38 eV, but 19 missed by over 1 eV, and the worst by 3.9 eV. Sorted afterwards, those with a face that is said to be made neutral by a partly filled plane, or with a warning of a field, did no better than predicting no change, and those with a gap of over 6 eV were about 1.2 eV off. The work and the dipole are unchecked. About a fifth of the library was added after this comparison: most of its magnets, ordered alloys and semimetals, every crystal of over 24 atoms, and those with Pr, Nd or a noble gas.", "properties": {"valence offset": {"bar": "missed, with a mean error in a change of 0.92 eV, against a bar of 0.35 and 1.76 for predicting no change", "least_change_taken_as_resolved": "0.95 eV"}, "conduction offset": {"bar": "missed, with a mean error in a change of 0.70 eV, against a bar of 0.35 and 1.42 for predicting no change", "least_change_taken_as_resolved": "0.95 eV"}}}, "warnings": ["Only those faces of SrV₂O₆ that have small cells were tried, so it may have one of lower energy.", "Nothing tests how far the two crystals would react in time, or whether this interface could be grown. Other faces, endings or oxygen contents can give very different values."], "caution": "Some of these results are doubtful; see the notes after them.", "substrate": {"formula": "SrV2O6", "space_group": "Pnma", "lattice_lengths_A": [9.663, 3.646, 12.536], "face": "(100)", "cells_in_the_ending": 1, "outer_planes_before_relaxing": "O, VO at 1.8 Å, O at 2.0 Å, SrO at 2.8 Å (the cut goes through a plane of V₂O₃, and leaves it partly filled, with VO)", "on_the_relaxed_bare_face": "each element's outermost atom lies at a depth of 0.0 Å for O, 1.6 Å for V and 2.9 Å for Sr", "hse06_gap_eV": 4.21, "r2scan_rvv10_gap_without_spin_orbit_coupling_eV": 2.97, "spin_orbit_coupling_included": true, "bare_ionisation_energy_eV": 10.02, "bare_electron_affinity_eV": 5.82}, "film": {"formula": "CdSe", "space_group": "P6_3mc", "lattice_lengths_A": [4.328, 4.328, 7.049], "face": "(10-10)", "cells_in_the_ending": 1, "outer_planes_before_relaxing": "CdSe, CdSe at 1.2 Å", "on_the_relaxed_bare_face": "each element's outermost atom lies at a depth of 0.0 Å for Se and 0.9 Å for Cd", "note": "The lattice lengths are the unstrained crystal's, and the bare levels the strained film's.", "hse06_gap_eV": 1.46, "r2scan_rvv10_gap_without_spin_orbit_coupling_eV": 1.08, "spin_orbit_coupling_included": true, "bare_ionisation_energy_eV": 6.22, "bare_electron_affinity_eV": 4.76}, "fit": "3 cells of CdSe(10-10) on 2 of SrV₂O₆(100), with [0001] along [010], in 91.4 Å² and 216 atoms; the film is strained by +3.5% and −3.5% in the plane and +0.3% along its normal", "values": {"valence_offset_eV": 3.37, "conduction_offset_eV": 0.62, "work_of_separation_J_per_m2": 0.2, "shortest_distance_across_A": 2.58, "interface_dipole_eV": -0.43, "alignment": "staggered (type II), with the lower conduction edge in SrV₂O₆ and the higher valence edge in CdSe"}, "standard_errors": {}, "definitions": {"valence_offset_eV": "The film's valence edge less the substrate's.", "conduction_offset_eV": "The film's conduction edge less the substrate's.", "work_of_separation_J_per_m2": "The energy to part the interface into two relaxed slabs, with the film still strained.", "shortest_distance_across_A": "The shortest distance between an atom of the substrate and one of the film.", "interface_dipole_eV": "How far joining raises the film's levels against the substrate's, from where a common vacuum level puts them."}, "search": ["the learned potential PET-MAD, with D3's dispersion, relaxed 32 placings, and has a work of separation of 0.31 J/m² for this one", "SrV₂O₆ ends, before relaxing and in one cell of its face, in O, VO at 1.8 Å, O at 2.0 Å, SrO at 2.8 Å (the cut goes through a plane of V₂O₃, and leaves it partly filled, with VO)", "CdSe ends, before relaxing and in one cell of its face, in CdSe, CdSe at 1.2 Å"], "other_endings": [], "bonding": "shortest distance across 2.58 Å (Cd–O, the film's atom first); contacts within 1.17 times their covalent radii and 0.7 Å of both atoms' shortest: none", "structure": {"cell_A": [[7.292, 0.0, 0.0], [0.0, 12.536, 0.0], [0.0, 0.0, 57.6]], "symbols": "O V O O O Sr O O V V O O O Sr O O O V V O O O Sr O O O V V O O O Sr O O O V V O O O Sr O O O V V O O O Sr O O O V V O O O Sr O O O V V O O Sr O O O V O O V O O O Sr O O V V O O O Sr O O O V V O O O Sr O O O V V O O O Sr O O O V V O O O Sr O O O V V O O O Sr O O O V V O O O Sr O O O V V O O Sr O O O V O Cd Se Cd Se Cd Se Cd Se Cd Se Cd Se Cd Se Cd Se Cd Se Cd Se Cd Se Cd Se Cd Se Cd Se Cd Se Cd Se Cd Se Cd Se Cd Se Cd Se Cd Se Cd Se Cd Se Cd Se Cd Se Cd Se Cd Se Cd Se Cd Se Cd Se Cd Se Cd Se Cd Se Cd Se Cd Se Cd Se", "substrate_atoms": 144, "positions_from_the_learned_potential_A": [[2.73, 7.79, 6.83], [2.73, 8.05, 8.38], [2.73, 9.72, 8.68], [0.91, 7.6, 8.81], [2.73, 0.28, 9.45], [0.91, 11.0, 9.77], [2.73, 7.03, 10.26], [2.74, 2.77, 10.47], [0.91, 7.4, 10.72], [2.73, 1.18, 10.84], [0.92, 8.89, 11.32], [0.91, 0.88, 11.36], [2.73, 11.16, 11.61], [2.73, 4.69, 12.08], [0.91, 6.29, 12.04], [2.73, 1.16, 12.92], [0.91, 3.21, 13.01], [2.73, 10.92, 13.24], [0.91, 1.59, 13.28], [2.74, 9.3, 13.56], [0.91, 11.39, 13.57], [2.73, 5.99, 14.24], [0.91, 7.79, 14.51], [0.91, 1.33, 14.92], [2.73, 11.71, 15.12], [2.73, 3.58, 15.34], [0.91, 11.42, 15.6], [2.73, 5.15, 15.71], [0.91, 9.85, 15.97], [0.91, 5.44, 16.19], [2.73, 7.6, 16.39], [2.73, 1.52, 16.8], [0.91, 12.26, 17.07], [2.73, 5.15, 17.76], [0.91, 3.06, 17.81], [2.73, 7.85, 18.04], [0.91, 4.69, 18.1], [2.73, 9.47, 18.34], [0.91, 7.38, 18.39], [2.73, 0.28, 19.07], [0.91, 11.02, 19.34], [0.91, 4.94, 19.76], [2.73, 7.09, 19.95], [2.73, 2.69, 20.17], [0.91, 7.38, 20.43], [2.73, 1.11, 20.54], [0.91, 8.96, 20.81], [0.91, 0.83, 21.02], [2.73, 11.21, 21.22], [2.73, 4.75, 21.63], [0.91, 6.55, 21.91], [2.73, 1.12, 22.61], [0.9, 3.22, 22.58], [2.73, 11.02, 22.87], [0.9, 1.6, 22.91], [2.74, 9.39, 23.16], [0.91, 11.44, 23.25], [2.73, 6.32, 24.13], [0.9, 7.94, 23.97], [0.86, 1.4, 24.56], [2.73, 11.71, 24.82], [2.73, 3.69, 24.75], [0.91, 11.38, 25.33], [2.73, 5.17, 25.38], [0.92, 9.78, 25.68], [0.9, 5.49, 25.91], [2.74, 1.5, 26.23], [0.93, 12.27, 26.74], [2.73, 4.99, 27.28], [1.0, 2.86, 27.47], [0.93, 4.51, 27.7], [1.1, 4.84, 29.29], [6.38, 7.79, 6.83], [6.38, 8.05, 8.38], [6.38, 9.72, 8.68], [4.55, 7.6, 8.81], [6.38, 0.28, 9.45], [4.56, 11.0, 9.77], [6.38, 7.03, 10.26], [6.38, 2.77, 10.47], [4.56, 7.4, 10.72], [6.38, 1.18, 10.84], [4.56, 8.89, 11.32], [4.56, 0.88, 11.36], [6.38, 11.16, 11.61], [6.38, 4.69, 12.08], [4.56, 6.29, 12.04], [6.38, 1.16, 12.92], [4.56, 3.21, 13.01], [6.38, 10.92, 13.24], [4.56, 1.59, 13.28], [6.38, 9.3, 13.56], [4.56, 11.39, 13.57], [6.38, 5.99, 14.24], [4.56, 7.79, 14.51], [4.56, 1.33, 14.92], [6.38, 11.71, 15.12], [6.38, 3.58, 15.34], [4.56, 11.42, 15.6], [6.38, 5.15, 15.71], [4.56, 9.85, 15.97], [4.56, 5.44, 16.19], [6.38, 7.6, 16.39], [6.38, 1.52, 16.8], [4.56, 12.26, 17.07], [6.38, 5.15, 17.76], [4.56, 3.06, 17.81], [6.38, 7.85, 18.04], [4.56, 4.69, 18.1], [6.38, 9.47, 18.34], [4.56, 7.38, 18.39], [6.38, 0.28, 19.07], [4.56, 11.02, 19.34], [4.56, 4.94, 19.76], [6.38, 7.09, 19.95], [6.38, 2.69, 20.17], [4.56, 7.38, 20.43], [6.38, 1.11, 20.54], [4.56, 8.96, 20.81], [4.56, 0.83, 21.02], [6.38, 11.21, 21.22], [6.38, 4.75, 21.63], [4.56, 6.55, 21.91], [6.38, 1.1, 22.58], [4.57, 3.22, 22.57], [6.38, 11.02, 22.87], [4.56, 1.61, 22.91], [6.37, 9.39, 23.15], [4.56, 11.44, 23.25], [6.38, 6.27, 24.13], [4.56, 7.93, 23.98], [4.61, 1.41, 24.56], [6.38, 11.69, 24.84], [6.38, 3.66, 24.83], [4.56, 11.38, 25.33], [6.38, 5.15, 25.42], [4.55, 9.78, 25.67], [4.56, 5.5, 25.9], [6.38, 1.49, 26.47], [4.55, 12.27, 26.73], [6.38, 4.88, 27.38], [4.47, 2.85, 27.47], [4.53, 4.51, 27.71], [4.38, 4.86, 29.26], [4.98, 11.1, 49.91], [2.61, 11.1, 50.77], [1.87, 9.01, 49.37], [6.41, 9.01, 49.26], [5.49, 0.65, 46.76], [2.82, 0.65, 46.86], [1.88, 11.1, 45.54], [6.5, 11.1, 45.52], [5.53, 11.1, 43.05], [2.86, 11.1, 43.07], [1.88, 9.01, 41.78], [6.5, 9.01, 41.76], [5.53, 0.65, 39.29], [2.86, 0.65, 39.32], [1.88, 11.1, 38.02], [6.5, 11.1, 38.0], [5.53, 11.1, 35.53], [2.86, 11.1, 35.56], [1.88, 9.0, 34.24], [6.49, 9.02, 34.25], [5.52, 0.57, 31.78], [2.79, 0.68, 31.75], [1.41, 11.09, 31.07], [6.3, 11.12, 30.28], [4.98, 2.74, 49.91], [2.61, 2.74, 50.77], [1.87, 0.65, 49.37], [6.41, 0.65, 49.26], [5.49, 4.83, 46.76], [2.82, 4.83, 46.86], [1.88, 2.74, 45.54], [6.5, 2.74, 45.52], [5.53, 2.74, 43.05], [2.86, 2.74, 43.07], [1.88, 0.65, 41.78], [6.5, 0.65, 41.76], [5.53, 4.83, 39.29], [2.86, 4.83, 39.32], [1.88, 2.74, 38.02], [6.5, 2.74, 38.0], [5.53, 2.74, 35.53], [2.86, 2.74, 35.56], [1.89, 0.66, 34.24], [6.5, 0.64, 34.27], [5.58, 4.82, 31.44], [2.92, 4.82, 32.09], [1.51, 2.92, 31.03], [6.38, 2.57, 30.39], [4.98, 6.92, 49.91], [2.61, 6.92, 50.77], [1.87, 4.83, 49.37], [6.41, 4.83, 49.26], [5.49, 9.01, 46.76], [2.82, 9.01, 46.86], [1.88, 6.92, 45.54], [6.5, 6.92, 45.52], [5.53, 6.92, 43.05], [2.86, 6.92, 43.07], [1.88, 4.83, 41.78], [6.5, 4.83, 41.76], [5.53, 9.01, 39.29], [2.86, 9.01, 39.32], [1.88, 6.92, 38.02], [6.5, 6.92, 38.0], [5.53, 6.92, 35.53], [2.86, 6.92, 35.56], [1.72, 4.83, 34.41], [6.4, 4.83, 34.16], [5.53, 9.08, 31.74], [2.8, 8.98, 31.76], [1.51, 6.73, 31.03], [6.39, 7.05, 30.38]], "relaxed_positions_A": [[2.73, 7.79, 6.83], [2.73, 8.05, 8.38], [2.73, 9.72, 8.68], [0.91, 7.6, 8.81], [2.73, 0.28, 9.45], [0.91, 11.0, 9.77], [2.73, 7.03, 10.26], [2.74, 2.77, 10.47], [0.91, 7.4, 10.72], [2.73, 1.18, 10.84], [0.92, 8.89, 11.32], [0.91, 0.88, 11.36], [2.73, 11.16, 11.61], [2.73, 4.69, 12.08], [0.91, 6.29, 12.04], [2.73, 1.16, 12.92], [0.91, 3.21, 13.01], [2.73, 10.92, 13.24], [0.91, 1.59, 13.28], [2.74, 9.3, 13.56], [0.91, 11.39, 13.57], [2.73, 5.99, 14.24], [0.91, 7.79, 14.51], [0.91, 1.33, 14.92], [2.73, 11.71, 15.12], [2.73, 3.58, 15.34], [0.91, 11.42, 15.6], [2.73, 5.15, 15.71], [0.91, 9.85, 15.97], [0.91, 5.44, 16.19], [2.73, 7.6, 16.39], [2.73, 1.52, 16.8], [0.91, 12.26, 17.07], [2.73, 5.15, 17.76], [0.91, 3.06, 17.81], [2.73, 7.85, 18.04], [0.91, 4.69, 18.1], [2.73, 9.47, 18.34], [0.91, 7.38, 18.39], [2.73, 0.28, 19.07], [0.91, 11.02, 19.34], [0.91, 4.94, 19.76], [2.73, 7.09, 19.95], [2.73, 2.69, 20.17], [0.91, 7.38, 20.43], [2.73, 1.11, 20.54], [0.91, 8.96, 20.81], [0.91, 0.83, 21.02], [2.73, 11.21, 21.22], [2.73, 4.75, 21.63], [0.91, 6.55, 21.91], [2.73, 1.13, 22.6], [0.9, 3.22, 22.59], [2.74, 10.99, 22.87], [0.91, 1.61, 22.92], [2.74, 9.36, 23.14], [0.91, 11.42, 23.23], [2.73, 6.3, 24.08], [0.9, 7.91, 24.01], [0.87, 1.39, 24.56], [2.73, 11.7, 24.8], [2.74, 3.68, 24.74], [0.91, 11.37, 25.32], [2.74, 5.16, 25.36], [0.93, 9.79, 25.67], [0.9, 5.52, 25.86], [2.74, 1.51, 26.29], [0.93, 12.26, 26.72], [2.73, 5.02, 27.25], [0.99, 2.88, 27.42], [0.94, 4.53, 27.69], [1.1, 4.83, 29.26], [6.38, 7.79, 6.83], [6.38, 8.05, 8.38], [6.38, 9.72, 8.68], [4.55, 7.6, 8.81], [6.38, 0.28, 9.45], [4.56, 11.0, 9.77], [6.38, 7.03, 10.26], [6.38, 2.77, 10.47], [4.56, 7.4, 10.72], [6.38, 1.18, 10.84], [4.56, 8.89, 11.32], [4.56, 0.88, 11.36], [6.38, 11.16, 11.61], [6.38, 4.69, 12.08], [4.56, 6.29, 12.04], [6.38, 1.16, 12.92], [4.56, 3.21, 13.01], [6.38, 10.92, 13.24], [4.56, 1.59, 13.28], [6.38, 9.3, 13.56], [4.56, 11.39, 13.57], [6.38, 5.99, 14.24], [4.56, 7.79, 14.51], [4.56, 1.33, 14.92], [6.38, 11.71, 15.12], [6.38, 3.58, 15.34], [4.56, 11.42, 15.6], [6.38, 5.15, 15.71], [4.56, 9.85, 15.97], [4.56, 5.44, 16.19], [6.38, 7.6, 16.39], [6.38, 1.52, 16.8], [4.56, 12.26, 17.07], [6.38, 5.15, 17.76], [4.56, 3.06, 17.81], [6.38, 7.85, 18.04], [4.56, 4.69, 18.1], [6.38, 9.47, 18.34], [4.56, 7.38, 18.39], [6.38, 0.28, 19.07], [4.56, 11.02, 19.34], [4.56, 4.94, 19.76], [6.38, 7.09, 19.95], [6.38, 2.69, 20.17], [4.56, 7.38, 20.43], [6.38, 1.11, 20.54], [4.56, 8.96, 20.81], [4.56, 0.83, 21.02], [6.38, 11.21, 21.22], [6.38, 4.75, 21.63], [4.56, 6.55, 21.91], [6.38, 1.11, 22.58], [4.57, 3.22, 22.59], [6.38, 10.99, 22.87], [4.56, 1.61, 22.92], [6.37, 9.36, 23.14], [4.56, 11.43, 23.23], [6.39, 6.25, 24.08], [4.57, 7.89, 24.02], [4.6, 1.39, 24.56], [6.38, 11.67, 24.81], [6.38, 3.65, 24.81], [4.56, 11.37, 25.32], [6.38, 5.14, 25.39], [4.54, 9.78, 25.67], [4.57, 5.53, 25.85], [6.38, 1.51, 26.52], [4.54, 12.26, 26.72], [6.39, 4.92, 27.33], [4.48, 2.88, 27.41], [4.54, 4.53, 27.68], [4.39, 4.84, 29.24], [4.98, 11.08, 49.93], [2.61, 11.08, 50.79], [1.87, 8.99, 49.4], [6.41, 8.99, 49.28], [5.49, 0.63, 46.78], [2.82, 0.64, 46.88], [1.89, 11.08, 45.56], [6.5, 11.08, 45.54], [5.53, 11.08, 43.07], [2.86, 11.08, 43.1], [1.89, 8.99, 41.8], [6.5, 8.99, 41.78], [5.53, 0.63, 39.32], [2.86, 0.64, 39.34], [1.89, 11.08, 38.05], [6.5, 11.08, 38.02], [5.53, 11.08, 35.56], [2.86, 11.08, 35.58], [1.88, 8.99, 34.29], [6.49, 9.0, 34.25], [5.52, 0.54, 31.8], [2.8, 0.65, 31.76], [1.39, 11.07, 31.12], [6.3, 11.09, 30.27], [4.98, 2.72, 49.93], [2.61, 2.72, 50.79], [1.87, 0.63, 49.4], [6.41, 0.63, 49.28], [5.49, 4.81, 46.78], [2.82, 4.82, 46.88], [1.89, 2.73, 45.56], [6.5, 2.72, 45.54], [5.53, 2.72, 43.07], [2.86, 2.73, 43.1], [1.89, 0.64, 41.8], [6.5, 0.63, 41.78], [5.53, 4.81, 39.32], [2.86, 4.82, 39.34], [1.89, 2.73, 38.05], [6.5, 2.72, 38.02], [5.53, 2.72, 35.56], [2.86, 2.73, 35.58], [1.89, 0.64, 34.28], [6.5, 0.62, 34.27], [5.57, 4.82, 31.54], [2.89, 4.81, 32.08], [1.48, 2.87, 31.13], [6.36, 2.57, 30.4], [4.98, 6.9, 49.93], [2.61, 6.9, 50.79], [1.87, 4.81, 49.4], [6.41, 4.81, 49.28], [5.49, 8.99, 46.78], [2.82, 8.99, 46.88], [1.89, 6.91, 45.56], [6.5, 6.9, 45.54], [5.53, 6.9, 43.07], [2.86, 6.91, 43.1], [1.89, 4.82, 41.8], [6.5, 4.81, 41.78], [5.53, 8.99, 39.32], [2.86, 8.99, 39.34], [1.89, 6.91, 38.05], [6.5, 6.9, 38.02], [5.53, 6.9, 35.56], [2.86, 6.91, 35.58], [1.73, 4.82, 34.46], [6.41, 4.81, 34.18], [5.53, 9.06, 31.76], [2.81, 8.98, 31.78], [1.48, 6.77, 31.13], [6.37, 7.03, 30.37]], "largest_force_eV_per_A": 0.025}, "notes_on_the_results": {"warnings": ["SrV₂O₆'s bare levels, and so the dipole, are those of its partly filled plane, and may be far from a real surface's. So may the line-up, where the crystals hardly bond."]}, "run_times": ["structure search with the learned potential PET-MAD and D3 (216 atoms): 536 s on 16 vCPUs (AMD EPYC).", "r²SCAN+rVV10 potentials and edges of a bulk crystal in our DFT code, 2 runs (4 to 36 atoms): 6 to 26 s each on 16 vCPUs (AMD EPYC, Intel Xeon).", "HSE06 band edges of a bulk crystal in our DFT code (36 atoms): 17 s on 60 vCPUs (AMD EPYC).", "HSE06 band edges of a bulk crystal in our DFT code (4 atoms): 26 s on 16 vCPUs (Intel Xeon).", "r²SCAN+rVV10 relaxation of a slab in our DFT code, 3 runs (72 to 216 atoms): 68 to 1,089 s each on 16 vCPUs (AMD EPYC, Intel Xeon).", "r²SCAN+rVV10 single point of a slab in our DFT code, 3 runs (72 to 216 atoms): 180 to 553 s each on 16 vCPUs (AMD EPYC, Intel Xeon)."]}